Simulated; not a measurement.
{"formula": "KMgVO4", "space_group": "R-3", "property": "effective masses", "method": {"name": "r²SCAN without spin–orbit coupling or phonons, as the bare bands' conductivity masses, averaged over each edge's carriers at 300 K", "program": "The DFT code and BoltzTraP2 26.3.1"}, "notes": ["A carrier's mass is the harmonic mean over directions.", "The distance to the next band is the least at one k-point, among the states within 0.1 eV of the edge.", "Coordinates of k are in the reciprocal axes of the conventional cell.", "The remaining notes are on the crystal's structure and ground state.", "In a chromate or an alkali metal's vanadate, the gap in r²SCAN can be too wide, as four were by 15 to 23% in our tests."], "caution": "Some of these results are doubtful; see the notes after them.", "values": {"electron_mass_mₑ": 13, "electron_masses_by_direction_mₑ": {"in the ab plane": 9.3, "along c": 46}, "electron_density_of_states_mass_mₑ": 23, "effective_density_of_conduction_states_at_300_K_per_cm3": 2.7e+21, "conduction_bottom_at": "near k = (0.38, 0.25, 0.5)", "distance_to_the_next_conduction_band_eV": 0.01, "hole_mass_mₑ": 11, "hole_masses_by_direction_mₑ": {"in the ab plane": 9.9, "along c": 16}, "hole_density_of_states_mass_mₑ": 23, "effective_density_of_valence_states_at_300_K_per_cm3": 2.7e+21, "valence_top_at": "near k = (0.4, −0.19, 0.94)", "distance_to_the_next_valence_band_eV": 0.0}, "structure": {"cell": {"a": 5.081, "c": 28.534}, "sites": [["K", "6c", 0, 0, 0.2132], ["Mg", "6c", 0, 0, 0.3359], ["V", "6c", 0, 0, 0.0605], ["O", "6c", 0, 0, 0.1194], ["O", "18f", 0.0065, 0.3482, 0.6254]], "relaxed_in": "r²SCAN", "starting_structure": "a guess, made by putting other elements into another crystal's structure, and relaxing or resizing it with learned potentials"}, "ground_state": {"method": "r²SCAN", "program": "dft", "energy_above_hull_meV_per_atom": 0, "magnetic_order": "none"}, "notes_on_the_results": {"on_the_method": {"known_error": "We have no test on bands as narrow as its electrons' and holes', whose masses depend strongly on the functional, and whose real carriers often hop as small polarons."}}, "run_times": {"this_property": ["r²SCAN single point with band energies, 3 runs (14 atoms, 49 k-points): from 7 s (bands at 2 k-points) to 10 s (bands at 11 k-points) on 4 vCPUs (Intel Xeon), summing to 27 s.", "r²SCAN single point with band energies, 3 runs (14 atoms, 49 k-points): from 7 s (bands at 286 k-points) to 15 s (bands at 320 k-points) on 16 vCPUs, summing to 34 s.", "BoltzTraP2, band interpolation and Boltzmann transport (14 atoms, 10 bands, 303 irreducible k-points): 8 s on 4 vCPUs (Intel Xeon).", "Together these used 11 vCPU-minutes."]}}